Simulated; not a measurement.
{"formula": "RhNb3(PO4)6", "space_group": "R3", "property": "Bader charges", "method": {"name": "r²SCAN, with Bader's analysis of the density", "program": "our DFT code", "known_error": "In our tests on over 100 crystals, our DFT code's and VASP's mean charges of an element differed by 0.01 e in the median, and by about 0.3 e at most, in perchlorates, where our DFT code's match a calculation with all the electrons."}, "notes": ["A Bader charge is not an oxidation state: in a salt it's usually smaller, and in an alloy it also counts how the atoms share the space.", "Our own script averages the atoms' charges, and gives any maximum of the density on a bond between two like atoms of a non-metal or metalloid to those atoms.", "The remaining notes are on the crystal's structure and ground state.", "In our tests on compounds of Rh, Ir, Pd, Pt or Au with oxygen or a halogen, the gap in r²SCAN was typically 30 to 50% narrower than HSE06's, which may itself be too wide."], "values": {"mean_charges_e": {"Rh": 1.64, "Nb": 3.03, "P": 3.91, "O": -1.42}, "mean_basin_volumes_Å3": {"Rh": 11.7, "Nb": 8.8, "P": 2.8, "O": 16.1}}, "structure": {"cell": {"a": 8.567, "c": 22.302}, "sites": [["Rh", "3a", 0, 0, 0.0021], ["Nb", "3a", 0, 0, 0.217], ["Nb", "3a", 0, 0, 0.4987], ["Nb", "3a", 0, 0, 0.7131], ["P", "9b", 0.0056, 0.2798, 0.1044], ["P", "9b", 0.0082, 0.7183, 0.6076], ["O", "9b", 0.001, 0.8131, 0.2661], ["O", "9b", 0.0073, 0.8185, 0.5504], ["O", "9b", 0.0586, 0.2168, 0.7595], ["O", "9b", 0.0746, 0.2202, 0.0524], ["O", "9b", 0.1466, 0.4786, 0.1162], ["O", "9b", 0.1588, 0.4743, 0.8293], ["O", "9b", 0.1774, 0.7163, 0.3271], ["O", "9b", 0.1909, 0.7384, 0.6143]], "relaxed_in": "r²SCAN", "starting_structure": "a guess, made by putting other elements into another crystal's structure, and relaxing or resizing it with learned potentials"}, "ground_state": {"method": "r²SCAN", "program": "our DFT code", "energy_above_hull_meV_per_atom": 0, "magnetic_order": "none"}, "notes_on_the_results": {"notes": ["The basins leave out 7% of the cell, where the density is under 0.001 electrons per bohr³."]}, "run_times": {"this_property": ["Our DFT code, r²SCAN single point with Bader charges (34 atoms, 98 k-points): 30 s on 16 vCPUs (AMD EPYC)."]}}